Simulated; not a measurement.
{"material": "amorphous Sr₄₉Si₃₅La₁₀Y₆ oxynitride with 28% N", "family": "silicate, aluminate and oxynitride glasses", "design": {"Al": 0, "Mg": 0, "Sr": 49, "La": 10, "Y": 6, "Sc": 0, "Ta": 0, "Ti": 0, "nitrogen": 28}, "nominal_atomic_percent": {"Sr": 21.73, "Si": 15.53, "La": 4.44, "Y": 2.66, "O": 40.06, "N": 15.58}, "method": "One small cell of this glass, which a learned potential quenched from the melt. r²SCAN in the DFT code relaxed the atoms without spin, in a cell whose volume the potential had set, and HSE06 was run on the result. A gap lies between a cell's highest filled and lowest empty levels at Γ, so tail and defect states count. The formation energy is from the elements' crystals and O₂ and N₂ molecules, with no correction. The quench is many orders of magnitude faster than any real melt's, and the glass has no hydrogen or pores, so a deposited film may be denser or lighter. This composition may crystallise, unmix or lose nitrogen when it is really melted.", "check_against_measurements": "None of these values has been checked against measurements.", "atoms_in_the_cell": {"La": 3, "N": 13, "O": 32, "Si": 13, "Sr": 18, "Y": 2}, "shows_crystalline_order": false, "formation_energy_ev_per_atom": -2.589, "r2scan_gap_ev": 2.513, "hse06_gap_ev": 3.295, "relaxation": {"converged": true, "steps": 13, "energy_change_ev": -0.398, "largest_force_left_ev_per_angstrom": 0.03}, "structure_from_the_learned_potential": {"cubic_cell_side_angstrom": 10.856, "positions_angstrom": {"La": [[5.064, 3.785, 0.387], [1.327, 6.196, 0.464], [10.076, 8.264, 8.642]], "N": [[8.572, 6.443, 8.465], [4.037, 1.165, 0.453], [5.702, 0.022, 5.762], [7.54, 2.071, 6.706], [8.772, 6.066, 3.272], [1.523, 2.759, 0.679], [3.835, 6.513, 8.047], [3.661, 9.976, 2.351], [2.34, 1.168, 9.263], [1.353, 10.684, 0.709], [9.349, 0.729, 0.552], [0.5, 6.26, 8.909], [5.34, 4.84, 6.335]], "O": [[5.607, 5.729, 10.046], [2.602, 4.494, 6.659], [9.677, 3.383, 3.277], [1.122, 10.065, 3.416], [10.661, 10.583, 9.162], [1.717, 8.124, 1.782], [0.899, 2.541, 7.077], [6.068, 5.368, 3.879], [6.66, 0.033, 8.39], [5.982, 0.567, 2.368], [6.878, 2.679, 10.237], [10.381, 5.169, 5.186], [3.4, 5.016, 1.655], [1.472, 2.985, 4.599], [3.373, 7.169, 10.668], [0.543, 5.346, 2.669], [5.401, 8.296, 9.592], [2.731, 9.62, 7.19], [3.312, 1.948, 6.216], [6.34, 7.405, 5.528], [6.966, 4.873, 1.505], [4.198, 3.836, 8.676], [9.103, 9.789, 4.069], [9.672, 3.87, 8.989], [10.591, 0.389, 5.789], [10.093, 8.898, 0.201], [3.898, 6.75, 4.797], [8.309, 10.134, 6.587], [6.642, 7.42, 2.28], [9.665, 5.696, 0.052], [10.337, 8.555, 6.178], [3.788, 1.873, 3.111]], "Si": [[10.056, 4.976, 3.583], [10.535, 10.51, 0.013], [4.364, 0.69, 2.075], [7.175, 5.916, 2.753], [1.988, 9.738, 2.076], [2.287, 1.347, 0.091], [4.536, 6.869, 9.549], [7.016, 0.43, 6.776], [5.352, 6.124, 5.206], [9.814, 5.509, 9.242], [4.069, 4.939, 7.454], [9.636, 9.944, 5.607], [2.1, 3.011, 6.07]], "Sr": [[6.662, 9.528, 3.849], [7.462, 7.057, 10.773], [6.808, 0.327, 0.126], [1.907, 6.967, 6.413], [1.473, 3.632, 9.088], [8.874, 1.517, 8.878], [5.628, 2.545, 4.904], [9.763, 2.843, 5.749], [10.405, 0.951, 2.882], [10.204, 8.106, 2.648], [8.62, 6.683, 5.869], [3.245, 9.583, 10.033], [8.953, 3.479, 0.845], [4.103, 7.238, 2.369], [3.173, 10.754, 4.858], [7.005, 4.285, 8.254], [4.612, 1.511, 8.293], [5.239, 8.806, 7.203]], "Y": [[1.298, 0.343, 7.592], [2.176, 3.551, 2.606]]}}, "structure_relaxed_by_dft": {"cubic_cell_side_angstrom": 10.856, "positions_angstrom": {"La": [[5.139, 3.777, 0.453], [0.977, 6.567, 0.44], [10.052, 8.248, 8.376]], "N": [[8.501, 6.421, 8.433], [3.98, 1.218, 0.485], [5.671, 0.051, 5.756], [7.589, 2.03, 6.693], [8.744, 6.151, 3.279], [1.316, 2.632, 0.88], [3.967, 6.513, 8.033], [3.731, 10.022, 2.413], [2.254, 1.281, 9.337], [1.391, 10.612, 0.741], [9.357, 0.398, 0.418], [0.436, 6.286, 8.819], [5.399, 4.82, 6.271]], "O": [[5.494, 5.813, 10.233], [2.681, 4.474, 6.786], [9.637, 3.41, 3.202], [1.188, 10.225, 3.479], [10.827, 10.404, 9.123], [1.748, 8.167, 2.03], [0.839, 2.646, 7.155], [6.02, 5.386, 3.78], [6.656, 0.039, 8.385], [6.014, 0.687, 2.323], [7.004, 2.622, 10.238], [10.259, 5.129, 5.17], [3.473, 4.925, 1.586], [1.52, 3.09, 4.675], [3.17, 7.209, 10.585], [0.476, 5.43, 2.676], [5.306, 8.339, 9.658], [2.764, 9.583, 7.291], [3.166, 1.858, 6.382], [6.232, 7.421, 5.421], [7.07, 4.897, 1.481], [4.426, 3.836, 8.675], [9.085, 10.084, 4.027], [9.652, 3.862, 8.911], [10.499, 0.333, 6.091], [10.416, 8.608, 0.057], [3.801, 6.645, 4.756], [8.197, 10.01, 6.56], [6.596, 7.452, 2.22], [9.646, 5.624, 10.811], [10.2, 8.489, 5.851], [3.82, 1.91, 3.156]], "Si": [[9.992, 4.996, 3.557], [10.642, 10.27, 10.807], [4.382, 0.754, 2.089], [7.17, 5.979, 2.711], [2.057, 9.781, 2.167], [2.222, 1.367, 0.174], [4.459, 6.904, 9.606], [6.983, 0.435, 6.766], [5.291, 6.097, 5.127], [9.771, 5.503, 9.14], [4.194, 4.933, 7.469], [9.534, 9.997, 5.588], [2.078, 3.045, 6.167]], "Sr": [[6.629, 9.586, 3.781], [7.469, 7.027, 10.759], [6.833, 0.298, 0.074], [2.005, 6.943, 6.533], [1.494, 3.698, 9.201], [9.052, 1.429, 8.809], [5.719, 2.555, 4.824], [9.822, 2.764, 5.654], [10.525, 1.047, 2.573], [10.462, 8.143, 3.262], [8.436, 6.543, 5.853], [3.186, 9.619, 9.992], [8.975, 3.471, 0.756], [4.07, 7.159, 2.275], [3.269, 10.795, 4.902], [7.064, 4.121, 8.232], [4.594, 1.502, 8.37], [5.32, 8.77, 7.237]], "Y": [[1.398, 0.426, 7.584], [2.137, 3.665, 2.629]]}}, "run_times": ["a learned potential's quench at 7 K/ps in LAMMPS, 4 melts to a run, 4 runs (399 to 401 atoms): 1,867 to 3,711 s each on 4 vCPUs (AMD EPYC).", "a learned potential's quench of 6 small cells in LAMMPS (79 atoms): 177 s on 4 vCPUs (AMD EPYC).", "r²SCAN relaxation, 6 runs (79 to 81 atoms): 59 to 203 s each on 16 vCPUs (Intel Xeon).", "r²SCAN single point, 6 runs (79 to 81 atoms): 9 to 22 s each on 16 vCPUs (Intel Xeon).", "HSE06 single point, 6 runs (79 to 81 atoms): 23 to 62 s each on 16 vCPUs (Intel Xeon)."]}